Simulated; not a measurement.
{"material": "I-42d MgGeP₂(101) on R-3m CuAlO₂(01-12)", "family": "junctions of semiconductors and insulators", "design": {"substrate": "CuAlO2", "film": "MgGeP2", "fit": 1}, "method": "One abrupt interface between two stoichiometric slabs in vacuum, at 0 K, with the film strained to the substrate. Indices are on the axes of each space group's standard setting. Each crystal was relaxed beforehand in r²SCAN+rVV10 in VASP. The learned potential PET-MAD ranked its faces and endings, and with D3 chose the arrangement, and but for magnetic metals and some other magnets set the film's thinning and inner displacements and each slab's far face, which DFT holds as they are. r²SCAN+rVV10 in our DFT code (PAW, 480 eV, dipole correction) relaxed up to 6 Å on each side of the interface, and the same atoms of each slab alone, for up to three pairs of endings. The values are those of the pair with the highest work of separation less the cost of its two cuts, which is the potential's less what the bare slabs gain in DFT. Band edges are those of the unstrained bulk crystals in HSE06, plus any spin–orbit shift from r²SCAN in VASP, lined up by the atoms' potentials in each slab's middle, and followed to the interface along any field there.", "check_against_measurements": {"summary": "The valence offsets were compared with published measurements on 103 pairs, whatever face was measured, and the conduction offsets on 40, many of them derived from measured gaps. They were 0.91 and 0.93 eV off (root mean square). Half of the valence offsets were within 0.38 eV, but 19 missed by over 1 eV, and the worst by 3.9 eV. Sorted afterwards, those with a face that is said to be made neutral by a partly filled plane, or with a warning of a field, did no better than predicting no change, and those with a gap of over 6 eV were about 1.2 eV off. The work and the dipole are unchecked. About a fifth of the library was added after this comparison: most of its magnets, ordered alloys and semimetals, every crystal of over 24 atoms, and those with Pr, Nd or a noble gas.", "properties": {"valence offset": {"bar": "missed, with a mean error in a change of 0.92 eV, against a bar of 0.35 and 1.76 for predicting no change", "least_change_taken_as_resolved": "0.95 eV"}, "conduction offset": {"bar": "missed, with a mean error in a change of 0.70 eV, against a bar of 0.35 and 1.42 for predicting no change", "least_change_taken_as_resolved": "0.95 eV"}}}, "known_limit": "Our DFT code often warns that a k-mesh, which is shifted off Γ, lacks the crystal's symmetry. For 107 bulk crystals with that warning, the HSE06 gaps were within 0.1 eV of VASP's. Its effect on the slabs is untested.", "warnings": ["Nothing tests how far the two crystals would react in time, or whether this interface could be grown. Other faces, endings or oxygen contents can give very different values."], "caution": "Some of these results are doubtful; see the notes after them.", "substrate": {"formula": "CuAlO2", "space_group": "R-3m", "lattice_lengths_A": [2.834, 2.834, 16.945], "face": "(01-12)", "cells_in_the_ending": 1, "outer_planes_before_relaxing": "O, CuAl at 0.5 Å, O at 1.0 Å, O at 2.4 Å", "on_the_relaxed_bare_face": "each element's outermost atom lies at a depth of 0.0 Å for O, 0.5 Å for Cu and 0.6 Å for Al", "hse06_gap_eV": 3.5, "r2scan_rvv10_gap_without_spin_orbit_coupling_eV": 2.24, "spin_orbit_coupling_included": true, "bare_ionisation_energy_eV": 5.93, "bare_electron_affinity_eV": 2.43}, "film": {"formula": "MgGeP2", "space_group": "I-42d", "lattice_lengths_A": [5.746, 5.746, 10.588], "face": "(101)", "cells_in_the_ending": 2, "outer_planes_before_relaxing": "P, Mg₂ at 0.6 Å, P₂ at 1.4 Å, Ge₂ at 1.9 Å", "on_the_relaxed_bare_face": "each element's outermost atom lies at a depth of 0.0 Å for P, 0.7 Å for Mg and 1.4 Å for Ge", "note": "The lattice lengths are the unstrained crystal's, and the bare levels the strained film's.", "hse06_gap_eV": 2.09, "r2scan_rvv10_gap_without_spin_orbit_coupling_eV": 1.67, "spin_orbit_coupling_included": true, "bare_ionisation_energy_eV": 5.09, "bare_electron_affinity_eV": 3.0}, "fit": "2 cells of MgGeP₂(101) on 4 of CuAlO₂(01-12), with [1-1-1] along [20-2-1], in 66.7 Å² and 192 atoms; the film is strained by −1.3% and −2.4% in the plane and +1.5% along its normal", "values": {"valence_offset_eV": 1.07, "conduction_offset_eV": -0.35, "work_of_separation_J_per_m2": 1.12, "shortest_distance_across_A": 1.98, "interface_dipole_eV": 0.22, "alignment": "straddling (type I), with the lower conduction edge in MgGeP₂ and the higher valence edge in MgGeP₂"}, "standard_errors": {}, "definitions": {"valence_offset_eV": "The film's valence edge less the substrate's.", "conduction_offset_eV": "The film's conduction edge less the substrate's.", "work_of_separation_J_per_m2": "The energy to part the interface into two relaxed slabs, with the film still strained.", "shortest_distance_across_A": "The shortest distance between an atom of the substrate and one of the film.", "interface_dipole_eV": "How far joining raises the film's levels against the substrate's, from where a common vacuum level puts them."}, "search": ["the learned potential PET-MAD, with D3's dispersion, relaxed 32 placings, and has a work of separation of 1.07 J/m² for this one", "CuAlO₂ ends, before relaxing and in one cell of its face, in O, CuAl at 0.5 Å, O at 1.0 Å, O at 2.4 Å", "MgGeP₂(101) is made neutral by a partly filled outer plane, and ends, before relaxing and in 2 cells of its face, in P, Mg₂ at 0.6 Å, P₂ at 1.4 Å, Ge₂ at 1.9 Å"], "other_endings": [], "bonding": "shortest distance across 1.98 Å (Mg–O, the film's atom first); contacts within 1.17 times their covalent radii and 0.7 Å of both atoms' shortest: Mg–O 3.0 per nm² at 1.98–2.03 Å, P–Cu 1.5 per nm² at 2.63 Å, P–Al 1.5 per nm² at 2.64 Å", "structure": {"cell_A": [[2.834, 5.881, 0.0], [-8.503, 5.881, 0.0], [0.0, 0.0, 51.84]], "symbols": "O Cu Al O O Cu Al O O Cu Al O O Cu Al O O Cu Al O O Cu Al O O Cu Al O O Cu Al O O Cu Al O O Cu Al O O Cu Al O O Cu Al O O Cu Al O O Cu Al O O Cu Al O O Cu Al O O Cu Al O O Cu Al O O Cu Al O O Cu Al O O Cu Al O O Cu Al O O Cu Al O O Cu Al O O Cu Al O O Cu Al O O Cu Al O O Cu Al O O Cu Al O O Cu Al O O Cu Al O O Cu Al O P Mg Mg P P Ge Ge P P Ge Ge P P Mg Mg P P Mg Mg P P Ge Ge P P Ge Ge P P Mg Mg P P Mg Mg P P Ge Ge P P Ge Ge P P Mg Mg P P Mg Mg P P Ge Ge P P Ge Ge P P Mg Mg P", "substrate_atoms": 128, "positions_from_the_learned_potential_A": [[-4.25, 8.7, 6.53], [-4.25, 6.91, 7.02], [-5.67, 9.67, 7.1], [-7.09, 5.09, 7.44], [-5.67, 9.42, 8.93], [-5.67, 7.63, 9.4], [-4.25, 10.59, 9.37], [-5.67, 11.73, 9.88], [-4.25, 10.14, 11.23], [-4.25, 8.35, 11.74], [-5.67, 11.29, 11.74], [-4.25, 6.56, 12.26], [-5.67, 10.82, 13.58], [-5.67, 9.03, 14.1], [-4.25, 6.09, 14.1], [-5.67, 7.24, 14.61], [-7.09, 5.62, 15.94], [-4.25, 9.71, 16.45], [-5.67, 6.77, 16.45], [-4.25, 7.92, 16.97], [-5.67, 6.3, 18.29], [-5.67, 10.4, 18.81], [-4.25, 7.45, 18.81], [-5.67, 8.61, 19.34], [-4.25, 7.01, 20.67], [-7.09, 5.22, 21.18], [-5.67, 8.16, 21.2], [-4.25, 9.32, 21.68], [-5.62, 7.7, 23.07], [-5.63, 5.91, 23.54], [-4.22, 8.93, 23.54], [-5.69, 9.95, 24.1], [-1.42, 8.7, 6.53], [-1.42, 6.91, 7.02], [-2.83, 9.67, 7.1], [-4.25, 5.09, 7.44], [-2.84, 9.42, 8.93], [-2.83, 7.63, 9.4], [-4.25, 4.71, 9.37], [-5.67, 5.85, 9.88], [-4.25, 4.25, 11.23], [-1.42, 8.35, 11.74], [-5.67, 5.41, 11.74], [-1.42, 6.56, 12.26], [-5.67, 4.94, 13.58], [-2.83, 9.03, 14.1], [-1.42, 6.09, 14.1], [-2.83, 7.24, 14.61], [-4.25, 5.62, 15.94], [-4.25, 3.83, 16.45], [-2.83, 6.77, 16.45], [-1.42, 7.92, 16.97], [-2.83, 6.3, 18.29], [-5.67, 4.51, 18.81], [-1.42, 7.45, 18.81], [-2.83, 8.61, 19.33], [-1.42, 7.01, 20.67], [-4.24, 5.23, 21.15], [-2.84, 8.16, 21.17], [-4.23, 3.44, 21.65], [-2.79, 7.73, 23.07], [-2.83, 5.91, 23.49], [-4.25, 3.13, 23.47], [-5.64, 4.13, 24.02], [-7.09, 8.7, 6.53], [-7.09, 6.91, 7.02], [-0.0, 3.79, 7.1], [1.42, 5.09, 7.44], [-0.0, 3.54, 8.93], [0.0, 1.75, 9.4], [1.42, 4.71, 9.37], [-0.0, 5.85, 9.88], [1.42, 4.25, 11.23], [-7.09, 8.35, 11.74], [-0.0, 5.41, 11.74], [-7.09, 6.56, 12.26], [0.0, 4.94, 13.58], [-0.0, 3.15, 14.1], [-7.09, 6.09, 14.1], [0.0, 1.36, 14.61], [1.42, 5.62, 15.94], [1.42, 3.83, 16.45], [0.0, 0.89, 16.45], [-7.09, 7.92, 16.97], [0.0, 0.42, 18.29], [-0.0, 4.51, 18.81], [-7.09, 7.45, 18.81], [0.0, 2.73, 19.33], [-7.08, 7.0, 20.67], [1.42, 5.21, 21.21], [0.01, 2.27, 21.15], [1.42, 3.42, 21.72], [-0.07, 1.83, 22.98], [-0.02, 0.02, 23.52], [1.38, 2.96, 23.62], [-0.06, 4.09, 24.08], [-1.42, 2.82, 6.53], [-1.42, 1.03, 7.02], [-2.83, 3.79, 7.1], [-1.42, 5.09, 7.44], [-2.84, 3.54, 8.93], [0.0, 7.63, 9.4], [-1.42, 4.71, 9.37], [-2.83, 5.85, 9.88], [-1.42, 4.25, 11.23], [-1.42, 2.47, 11.74], [-2.83, 5.41, 11.74], [1.42, 6.56, 12.26], [-2.83, 4.94, 13.58], [-2.83, 3.15, 14.1], [1.42, 6.09, 14.1], [-0.0, 7.24, 14.61], [-1.42, 5.62, 15.94], [-1.42, 3.83, 16.45], [0.0, 6.77, 16.45], [-1.42, 2.04, 16.97], [-0.0, 6.3, 18.29], [-2.83, 4.51, 18.81], [-1.42, 1.57, 18.81], [-2.84, 2.72, 19.32], [-1.43, 1.11, 20.66], [-1.43, 5.23, 21.14], [-2.84, 2.26, 21.15], [-1.44, 3.44, 21.61], [-0.01, 7.75, 23.1], [-0.01, 5.92, 23.62], [-1.41, 3.06, 23.4], [-2.78, 4.12, 24.11], [-7.39, 6.22, 45.31], [0.93, 2.84, 44.58], [-1.95, 8.28, 44.11], [2.15, 5.24, 44.33], [-3.87, 4.78, 44.25], [0.39, 6.9, 43.98], [-5.61, 6.21, 43.64], [-4.32, 8.2, 43.17], [-1.09, 2.75, 43.08], [-5.39, 10.13, 42.34], [-2.43, 4.53, 42.42], [-0.95, 6.31, 42.02], [-6.82, 5.91, 41.73], [0.25, 2.01, 41.09], [-2.58, 8.04, 41.08], [1.83, 3.84, 40.45], [-3.7, 3.97, 40.5], [0.29, 5.75, 39.81], [-5.38, 5.75, 39.81], [-1.09, 1.74, 39.0], [-3.92, 7.62, 39.0], [-2.53, 3.48, 38.53], [-5.36, 9.36, 38.53], [-6.92, 5.28, 37.88], [-1.25, 5.28, 37.88], [0.31, 1.21, 37.23], [-2.53, 7.09, 37.23], [-3.92, 2.94, 36.76], [-6.76, 8.82, 36.76], [0.29, 4.81, 35.95], [-5.38, 4.81, 35.95], [-0.93, 0.74, 35.32], [-3.76, 6.62, 35.32], [-2.54, 2.55, 34.68], [-5.38, 8.43, 34.68], [-1.09, 4.42, 33.87], [-3.92, 10.3, 33.87], [-2.53, 6.15, 33.4], [-8.2, 6.15, 33.4], [-6.92, 7.96, 32.75], [-1.25, 7.96, 32.75], [0.31, 3.88, 32.11], [-5.36, 3.88, 32.11], [-3.92, 5.62, 31.63], [1.74, 5.62, 31.63], [0.28, 7.5, 30.8], [-5.24, 7.6, 30.95], [-1.02, 3.52, 30.22], [-3.65, 9.31, 30.1], [-2.62, 5.37, 29.43], [-5.35, 11.07, 29.6], [-1.0, 7.2, 28.67], [-6.71, 7.13, 29.04], [-2.43, 8.9, 28.09], [0.34, 2.92, 28.46], [1.52, 4.75, 27.73], [-4.09, 4.9, 27.34], [0.17, 6.42, 26.79], [-5.51, 6.83, 27.12], [-3.91, 8.31, 26.35], [-0.8, 2.11, 26.53], [-1.77, 4.56, 25.81], [-5.24, 10.42, 25.97], [-7.43, 7.08, 25.56]], "relaxed_positions_A": [[-4.25, 8.7, 6.53], [-4.25, 6.91, 7.02], [-5.67, 9.67, 7.1], [-7.09, 5.09, 7.44], [-5.67, 9.42, 8.93], [-5.67, 7.63, 9.4], [-4.25, 10.59, 9.37], [-5.67, 11.73, 9.88], [-4.25, 10.14, 11.23], [-4.25, 8.35, 11.74], [-5.67, 11.29, 11.74], [-4.25, 6.56, 12.26], [-5.67, 10.82, 13.58], [-5.67, 9.03, 14.1], [-4.25, 6.09, 14.1], [-5.67, 7.24, 14.61], [-7.09, 5.62, 15.94], [-4.25, 9.71, 16.45], [-5.67, 6.77, 16.45], [-4.25, 7.92, 16.97], [-5.67, 6.3, 18.29], [-5.67, 10.4, 18.81], [-4.25, 7.45, 18.81], [-5.67, 8.61, 19.34], [-4.25, 7.0, 20.66], [-7.09, 5.21, 21.18], [-5.67, 8.16, 21.2], [-4.25, 9.31, 21.68], [-5.62, 7.69, 23.06], [-5.64, 5.89, 23.52], [-4.22, 8.91, 23.54], [-5.69, 9.93, 24.09], [-1.42, 8.7, 6.53], [-1.42, 6.91, 7.02], [-2.83, 9.67, 7.1], [-4.25, 5.09, 7.44], [-2.84, 9.42, 8.93], [-2.83, 7.63, 9.4], [-4.25, 4.71, 9.37], [-5.67, 5.85, 9.88], [-4.25, 4.25, 11.23], [-1.42, 8.35, 11.74], [-5.67, 5.41, 11.74], [-1.42, 6.56, 12.26], [-5.67, 4.94, 13.58], [-2.83, 9.03, 14.1], [-1.42, 6.09, 14.1], [-2.83, 7.24, 14.61], [-4.25, 5.62, 15.94], [-4.25, 3.83, 16.45], [-2.83, 6.77, 16.45], [-1.42, 7.92, 16.97], [-2.83, 6.3, 18.29], [-5.67, 4.51, 18.81], [-1.42, 7.45, 18.81], [-2.83, 8.61, 19.33], [-1.42, 7.0, 20.66], [-4.25, 5.22, 21.15], [-2.84, 8.16, 21.18], [-4.23, 3.44, 21.64], [-2.8, 7.71, 23.06], [-2.83, 5.89, 23.47], [-4.25, 3.12, 23.46], [-5.65, 4.12, 24.0], [-7.09, 8.7, 6.53], [-7.09, 6.91, 7.02], [-0.0, 3.79, 7.1], [1.42, 5.09, 7.44], [-0.0, 3.54, 8.93], [0.0, 1.75, 9.4], [1.42, 4.71, 9.37], [-0.0, 5.85, 9.88], [1.42, 4.25, 11.23], [-7.09, 8.35, 11.74], [0.0, 5.41, 11.74], [-7.09, 6.56, 12.26], [0.0, 4.94, 13.58], [0.0, 3.15, 14.1], [-7.09, 6.09, 14.1], [0.0, 1.36, 14.61], [1.42, 5.62, 15.94], [1.42, 3.83, 16.45], [0.0, 0.89, 16.45], [-7.09, 7.92, 16.97], [0.0, 0.42, 18.29], [0.0, 4.51, 18.81], [-7.09, 7.45, 18.81], [0.0, 2.73, 19.32], [-7.08, 6.99, 20.66], [1.43, 5.21, 21.22], [0.01, 2.27, 21.15], [1.41, 3.41, 21.72], [-0.07, 1.81, 22.96], [-0.03, -0.0, 23.5], [1.38, 2.95, 23.61], [-0.07, 4.07, 24.07], [-1.42, 2.82, 6.53], [-1.42, 1.03, 7.02], [-2.83, 3.79, 7.1], [-1.42, 5.09, 7.44], [-2.84, 3.54, 8.93], [0.0, 7.63, 9.4], [-1.42, 4.71, 9.37], [-2.83, 5.85, 9.88], [-1.42, 4.25, 11.23], [-1.42, 2.47, 11.74], [-2.83, 5.41, 11.74], [1.42, 6.56, 12.26], [-2.83, 4.94, 13.58], [-2.83, 3.15, 14.1], [1.42, 6.09, 14.1], [0.0, 7.24, 14.61], [-1.42, 5.62, 15.94], [-1.42, 3.83, 16.45], [0.0, 6.77, 16.45], [-1.42, 2.04, 16.97], [0.0, 6.3, 18.29], [-2.83, 4.51, 18.81], [-1.42, 1.57, 18.81], [-2.84, 2.73, 19.32], [-1.43, 1.1, 20.65], [-1.42, 5.22, 21.14], [-2.84, 2.25, 21.16], [-1.44, 3.43, 21.61], [-0.01, 7.73, 23.09], [-0.01, 5.89, 23.56], [-1.41, 3.04, 23.39], [-2.78, 4.1, 24.09], [-7.39, 6.24, 45.31], [0.94, 2.85, 44.59], [-1.94, 8.29, 44.12], [2.15, 5.25, 44.34], [-3.86, 4.8, 44.26], [0.39, 6.92, 43.99], [-5.61, 6.23, 43.64], [-4.32, 8.22, 43.17], [-1.09, 2.76, 43.09], [-5.38, 10.14, 42.34], [-2.42, 4.55, 42.43], [-0.95, 6.33, 42.02], [-6.81, 5.93, 41.74], [0.25, 2.02, 41.1], [-2.58, 8.05, 41.09], [1.84, 3.85, 40.45], [-3.69, 3.99, 40.51], [0.3, 5.77, 39.82], [-5.37, 5.77, 39.82], [-1.08, 1.76, 39.0], [-3.92, 7.64, 39.0], [-2.52, 3.49, 38.53], [-5.36, 9.37, 38.53], [-6.92, 5.3, 37.88], [-1.25, 5.3, 37.88], [0.31, 1.22, 37.24], [-2.52, 7.1, 37.24], [-3.92, 2.96, 36.77], [-6.75, 8.84, 36.77], [0.3, 4.83, 35.95], [-5.37, 4.83, 35.95], [-0.92, 0.75, 35.32], [-3.76, 6.63, 35.32], [-2.54, 2.56, 34.69], [-5.37, 8.44, 34.69], [-1.08, 4.43, 33.88], [-3.92, 10.31, 33.88], [-2.52, 6.17, 33.41], [-8.19, 6.17, 33.41], [-6.92, 7.97, 32.76], [-1.25, 7.97, 32.76], [0.31, 3.9, 32.11], [-5.36, 3.9, 32.11], [-3.92, 5.63, 31.64], [1.75, 5.63, 31.64], [0.29, 7.51, 30.83], [-5.23, 7.62, 30.96], [-1.02, 3.53, 30.22], [-3.65, 9.33, 30.1], [-2.62, 5.39, 29.44], [-5.36, 11.08, 29.61], [-0.99, 7.22, 28.69], [-6.71, 7.13, 29.05], [-2.43, 8.91, 28.11], [0.35, 2.92, 28.46], [1.52, 4.75, 27.74], [-4.09, 4.9, 27.34], [0.15, 6.41, 26.81], [-5.51, 6.82, 27.12], [-3.9, 8.3, 26.36], [-0.8, 2.1, 26.52], [-1.73, 4.57, 25.77], [-5.25, 10.4, 25.97], [-7.44, 7.09, 25.57]], "largest_force_eV_per_A": 0.046}, "notes_on_the_results": {"warnings": ["MgGeP₂'s bare levels, and so the dipole, are those of its partly filled plane, and may be far from a real surface's. So may the line-up, where the crystals hardly bond.", "The joined cell has rearranged, moving an atom of P in MgGeP₂ by 1.4 Å, and another search could end elsewhere.", "Alone, the slab of MgGeP₂ has rearranged, moving an atom of P by 1.3 Å, much as in the joined cell. Its bare levels are that slab's, and the work is measured against it."]}, "run_times": ["structure search with the learned potential PET-MAD and D3 (192 atoms): 528 s on 16 vCPUs (AMD EPYC).", "r²SCAN+rVV10 potentials and edges of a bulk crystal in our DFT code, 2 runs (4 to 8 atoms): 5 s each on 16 vCPUs (AMD EPYC).", "HSE06 band edges of a bulk crystal in our DFT code, 2 runs (4 to 8 atoms): 6 to 10 s each on 16 vCPUs (AMD EPYC).", "r²SCAN+rVV10 relaxation of a slab in our DFT code, 3 runs (64 to 192 atoms): 103 to 780 s each on 16 vCPUs (Intel Xeon).", "r²SCAN+rVV10 single point of a slab in our DFT code, 3 runs (64 to 192 atoms): 40 to 255 s each on 16 vCPUs (Intel Xeon)."]}